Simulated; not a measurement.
{"property": "local vibrational modes of a defect", "host": "wurtzite ZnO", "formula": "ZnO", "defect": "Ag on a site of Zn paired with Si on a site of Zn", "symbol": "Ag_Zn–Si_Zn", "charge": "+2", "space_group_of_the_host": "P6_3mc", "series": ["Local modes of Si on a site of Zn paired with another defect, in wurtzite ZnO", "Local modes of Ag_Zn–Si_Zn in wurtzite ZnO, by charge", "Local modes of Ag_Zn–Si_Zn(+2) across hosts"], "method": "Every value is calculated by DFT, and not measured, in the plane-wave PAW program VASP 6.6.1, and is in the meta-GGA r²SCAN unless it's under another method's name. The cell has 72 sites, on the lattice of r²SCAN in our DFT code, with one mean-value k-point, a cutoff of 500 eV and the PAW files Ag_sv_GW, O_GW_new, Si and Zn_GW. Its charge has a uniform background, and its forces no correction for that. Each run began with a rough one in PBEsol, from neutral atoms, whose mismatch in charge can set off a BRMIX warning there. The form and spin that it starts from were the lowest at this charge in HSE06, in a search of many sites, shapes and spins in our DFT code, on an earlier build, in which this charge is stable for some Fermi levels. That leaves out states whose carrier spreads into the host's bands. Such a search misses a lower form in about 4% of cases. r²SCAN relaxed that start, and moved the light atom (Si#1) by ±0.02 Å along three axes. The other force constants began as the perfect supercell's in r²SCAN, with guessed springs for new bonds. Those that a local mode needs were then calculated, by further moves along it, until at least 95% of it lay along calculated moves. That analysis is by our own code. To compare methods, the screened hybrid HSE06 and the GGAs PBEsol and RPBE were each set to relax the defect in that cell, and to move it there along the highest of those modes, up to three (only the highest of a degenerate set), allowing for a small change in their shape. All keep that one lattice. Each method's own would change its values. There is no dispersion term, spin–orbit coupling, temperature or zero-point expansion of the lattice.", "lab_check": "For modes of heavier atoms, r²SCAN passed a check against 45 measured lines in semiconductors, with none in an oxide. It found no mode for one. Its harmonic values of the rest were 2.0% off on average and 9% at worst, and its changes between defects in one host were 8% off, with the right sign in 269 of the 270 that were over 3%. HSE06 was about 2% off, and PBEsol and RPBE 3 to 4% too low. Over both H and heavier atoms, 45 isotope shifts were 4.6% off. Most of the measured lines were read in abstracts, reviews and tables, and no mode in a gap of the host's bands was among them.", "known_error": "In 95 defects in oxides, nitrides and other crystals with wide gaps, a cell of about twice this size changed local modes by 0.5% on average and 2.6% at most, but for one that relaxed otherwise. A 2×2×2 k-mesh changed those of about 120 defects by 0.2% on average and 3% at most. Harder PAW files at 950 eV changed 115 defects' modes by 0.5% on average and 7% at most. Moving every atom changed three defects' by at most 0.2%. A mode near a band's edge can count as local in one cell and not in another, and one can be missed if it's weakly localised, above all in a gap, or if it lies mostly on a displaced neighbour. Under 1,000 cm⁻¹ HSE06's values, which come from its forces, are now and then rough. ", "definitions": "A local mode here lies outside the perfect crystal's phonon bands (over 1% above their top, or in a gap and 2.5% clear of them), and has at least 30% of its kinetic energy on the light atoms and their neighbours. The defect's other atoms may have modes of their own, which are given apart, and only where they were calculated and lie over 2% above the bands. The point group is that of the atoms within about 3 Å of the defect, to 0.05 Å. Modes that it makes degenerate are given as one, at their mean, since the cell's shape and its k-points can split them, and can lower the point group too. Wavenumbers are harmonic unless they're called anharmonic, and are for each element's commonest isotope. Whether a mode shows in infrared absorption or Raman scattering isn't calculated. A light atom's force constants and own wavenumbers are with every other atom held, along its three principal axes, and aren't lines of a spectrum. Its quartiles are those of the wavenumbers among which its kinetic energy along that axis is shared once all atoms move. Inside the host's bands these are rough, since they rest mostly on the perfect crystal's force constants, and are no sharp lines. A small v is a vacancy.", "notes": ["In the search this charge was not stable in r²SCAN, so it may not occur in equilibrium."], "structure_in_r²SCAN": {"shape": "One Ag lies 0.36 Å from a 4-fold site of Zn, with 4 O at 2.10 to 2.55 Å. One Si lies on a 4-fold site of Zn, with 4 O at 1.63 to 1.67 Å. Those two atoms are 3.57 Å apart.", "point_group": "C1", "atoms_Å": {"Si#1": "0.000 0.000 0.000", "O#2": "-1.271 -0.848 -0.579", "O#3": "1.397 -0.743 -0.527", "O#4": "-0.032 1.583 -0.523", "O#5": "-0.015 0.020 1.669", "Ag#6": "-3.568 -0.044 0.186", "O#7": "-3.301 1.929 -0.675"}, "largest_force_left_eV/Å": 0.007}, "electrons_in_r²SCAN": {"net_spin_μB": 1, "moments_in_the_atoms'_spheres_μB": {"Ag#6": 0.31, "O#7": 0.21}, "least_gap_within_one_spin_at_the_k_point_eV": 0.44, "energies_of_other_net_spins_above_it_unrelaxed_eV": {"3 μB": 2.25}}, "top_of_the_host's_phonon_bands_in_r²SCAN": "584 cm⁻¹, from the force constants of a perfect cell of 140 sites. Those lack the long-range field of the longest longitudinal optical waves, which may lie higher, or in a gap. Without that field a gap among the optical bands can also close, and a mode in it then isn't listed.", "local_modes": [{"r²SCAN_wavenumber_cm⁻¹": 892, "degeneracy": 1, "lies": "53% above the host's phonon bands", "motion": "It mainly stretches O#2–Si#1.", "shares_of_its_kinetic_energy": {"O#2": 0.55, "Si#1": 0.42}, "moves_for_a_longest_of_1": {"Si#1": "0.48 0.38 0.24", "O#2": "-0.76 -0.54 -0.36", "O#3": "-0.06 0.01 0.00", "O#4": "-0.02 -0.15 0.04", "O#5": "-0.02 -0.02 -0.12"}, "changes_of_bonds_with_those_moves": {"Si#1–O#2": 1.66, "Si#1–O#4": -0.43, "Si#1–O#3": -0.21, "Si#1–O#5": -0.36}, "direction_of_Si#1's_move": "69° from the c axis", "isotopes_in_r²SCAN": [{"change": "³⁰Si in place of ²⁸Si at Si#1", "wavenumber_cm⁻¹": 880, "shift_cm⁻¹": -12.4}, {"change": "¹⁸O in place of ¹⁶O at O#2", "wavenumber_cm⁻¹": 866, "shift_cm⁻¹": -25.8}], "by_method_cm⁻¹": {"r²SCAN": 892, "HSE06": 906, "PBEsol": 865, "RPBE": 886}, "methods'_range_as_%_of_their_mean": 4.6}, {"r²SCAN_wavenumber_cm⁻¹": 821, "degeneracy": 1, "lies": "41% above the host's phonon bands", "shares_of_its_kinetic_energy": {"Si#1": 0.44, "O#3": 0.35, "O#4": 0.17}, "moves_for_a_longest_of_1": {"Si#1": "-0.56 0.62 0.16", "O#2": "0.08 0.03 0.04", "O#3": "0.85 -0.43 -0.30", "O#4": "0.04 -0.66 0.20", "O#5": "0.04 -0.04 -0.23"}, "changes_of_bonds_with_those_moves": {"Si#1–O#2": -0.15, "Si#1–O#4": -1.24, "Si#1–O#3": 1.8, "Si#1–O#5": -0.4}, "direction_of_Si#1's_move": "79° from the c axis", "isotopes_in_r²SCAN": [{"change": "³⁰Si in place of ²⁸Si at Si#1", "wavenumber_cm⁻¹": 809, "shift_cm⁻¹": -12.0}, {"change": "¹⁸O in place of ¹⁶O at O#3", "wavenumber_cm⁻¹": 807, "shift_cm⁻¹": -14.3}], "by_method_cm⁻¹": {"r²SCAN": 821, "HSE06": 839, "PBEsol": 793, "RPBE": 816}, "methods'_range_as_%_of_their_mean": 5.6}, {"r²SCAN_wavenumber_cm⁻¹": 813, "degeneracy": 1, "lies": "39% above the host's phonon bands", "shares_of_its_kinetic_energy": {"Si#1": 0.44, "O#5": 0.31, "O#4": 0.19, "O#3": 0.03}, "moves_for_a_longest_of_1": {"Si#1": "0.14 0.35 -0.82", "O#2": "0.02 -0.01 0.05", "O#3": "-0.27 0.11 0.13", "O#4": "0.00 -0.72 0.28", "O#5": "-0.03 -0.02 1.00"}, "changes_of_bonds_with_those_moves": {"Si#1–O#4": -1.36, "Si#1–O#3": -0.54, "Si#1–O#5": 1.81}, "direction_of_Si#1's_move": "25° from the c axis", "isotopes_in_r²SCAN": [{"change": "³⁰Si in place of ²⁸Si at Si#1", "wavenumber_cm⁻¹": 801, "shift_cm⁻¹": -11.9}], "by_method_cm⁻¹": {"r²SCAN": 813, "HSE06": 828, "PBEsol": 785, "RPBE": 808}, "methods'_range_as_%_of_their_mean": 5.3}, {"r²SCAN_wavenumber_cm⁻¹": 775, "degeneracy": 1, "lies": "33% above the host's phonon bands", "motion": "It's mostly a motion of other atoms, with under a tenth of its kinetic energy on Si#1.", "shares_of_its_kinetic_energy": {"O#5": 0.3, "O#4": 0.28, "O#3": 0.27, "O#2": 0.11, "Si#1": 0.03}, "moves_for_a_longest_of_1": {"Si#1": "-0.18 -0.12 -0.12", "O#2": "-0.46 -0.33 -0.21", "O#3": "0.81 -0.38 -0.27", "O#4": "0.01 0.90 -0.30", "O#5": "0.00 0.01 1.00"}, "changes_of_bonds_with_those_moves": {"Si#1–O#2": 0.36, "Si#1–O#4": 1.03, "Si#1–O#3": 0.99, "Si#1–O#5": 1.11}, "isotopes_in_r²SCAN": [{"change": "³⁰Si in place of ²⁸Si at Si#1", "wavenumber_cm⁻¹": 774, "shift_cm⁻¹": -0.9}]}], "light_atoms_in_r²SCAN": [{"atom": "Si#1", "neighbours_Å": {"O#2": 1.633, "O#4": 1.667, "O#3": 1.667, "O#5": 1.669}, "principal_axes": [{"axis": "-0.68 -0.64 -0.36", "force_constant_eV/Å²": 43.4, "own_wavenumber_cm⁻¹": 649, "quartiles_cm⁻¹": [280, 520, 890]}, {"axis": "-0.67 0.74 -0.07", "force_constant_eV/Å²": 37.9, "own_wavenumber_cm⁻¹": 607, "quartiles_cm⁻¹": [250, 500, 820]}, {"axis": "-0.31 -0.20 0.93", "force_constant_eV/Å²": 37.2, "own_wavenumber_cm⁻¹": 601, "quartiles_cm⁻¹": [270, 510, 810]}]}], "bonds_by_method_Å": {"mean from Si#1 to O#2, O#4, O#3 and O#5": {"r²SCAN": 1.659, "HSE06": 1.655, "PBEsol": 1.672, "RPBE": 1.664}}, "host_crystal": {"primitive_cell_Å": ["3.2354 0.0000 0.0000", "-1.6177 2.8020 0.0000", "0.0000 0.0000 5.2115"], "supercell_matrices": {"72 sites": [[-1, -3, -1], [1, 3, -1], [3, 0, -1]]}}, "run_times": ["r²SCAN relaxation, force constants and local modes, in VASP, in the small cell (72 atoms): 9,945 s on 16 vCPUs (Intel Xeon).", "HSE06 relaxation and displacements, in VASP, in the small cell (72 atoms): 22,463 s on 32 vCPUs (Intel Xeon).", "PBEsol relaxation and displacements, in VASP, in the small cell (72 atoms): 1,086 s on 16 vCPUs (AMD EPYC).", "RPBE relaxation and displacements, in VASP, in the small cell (72 atoms): 1,275 s on 16 vCPUs (AMD EPYC).", "r²SCAN single point at another spin, in VASP, in the small cell (72 atoms): 297 s on 16 vCPUs (Intel Xeon)."]}